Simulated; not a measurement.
{"property": "segregation of a dopant, solute or vacancy to a planar fault", "host": "HfN", "host_structure": "rock-salt", "fault": "coherent twin boundary through the cations on (1 1 1)", "guest": "Ge on a site of Hf", "series": ["Guests on sites of Hf at the coherent twin boundary through the cations on (1 1 1) in rock-salt HfN"], "definition": "A segregation energy is that of the cell with the guest at a site, less that with it at the reference, 7.9 Å from the fault's middle. A negative one means that the fault binds the guest. The crystal is mirrored across the boundary.", "method": "r²SCAN, with plane waves and PAW, in a fixed periodic cell of 252 sites, in which the faults lie 18 Å apart and the guest 9.6 Å from its images. The learned potential PET-MAD, which knows no charge, relaxed 12 starts, with the guest or its neighbours pushed off each site. r²SCAN relaxed every atom, from each ideal site, keeping each start's symmetry. The plane waves faded out smoothly about a cutoff of 510 eV, with Gaussian smearing of 0.2 eV, and energies are taken to zero width. It was relaxed on 3×3×1 k-points, and its energy is on 8×8×2. The DFT code's search for lower electronic states ran on each final structure, on the coarser mesh, and included magnetic ones. PBEsol and RPBE repeated the main sites as single points on r²SCAN's structures, at 480 and 480 eV. The structures were scaled by 0.995 for PBEsol and 1.011 for RPBE, which brings the pure host to that functional's own volume. There is no spin–orbit coupling, and no vibration or temperature. Neighbours are listed out to 2.76 Å, or to 1.22 times the nearest one's distance if that is more. The guest was also pushed 0.3 Å and relaxed again, at the twin's own site along the normal and both ways in the plane, and at the farthest site along the normal.", "known_errors": "These segregation energies haven't been checked against measurements. Wider or longer cells, or denser k-meshes, moved the energies of ten substitutional solutes in nonmagnetic elemental metals by 0.005 eV (5%) on average, and at most by 0.02. Larger cells weren't tried in compounds. A search with three times the starts and no symmetry changed one of 13 cases drawn at random, none of them an interstitial, by over 0.01 eV. That was Ni in TiN, by 0.06, which can leave its site in several directions. A metal's expansion is an estimate, corrected by the finer mesh's stress and a guessed stiffness, and can differ by 0.05 Å from its relaxed structure's.", "doubts": ["Some of these results are doubtful; see the notes after them."], "segregation_energy_on_the_site_nearest_the_fault's_middle_eV": {"r2SCAN": -0.154, "RPBE": -0.09}, "sites": [{"height_ang": 0.0, "segregation_energy_eV": {"r2SCAN": -0.154, "RPBE": -0.09}, "r2SCAN": {"without_the_guest": {"neighbours_ang": "6 N at 2.313", "bader_charge_e": 1.76}, "neighbours_ang": "2 N at 2.136, 4 N at 2.668", "move_off_the_site_ang": 0.42, "bader_charge_e": 0.38, "segregation_on_the_coarser_mesh_eV": -0.207}}, {"height_ang": -2.65, "segregation_energy_eV": {"r2SCAN": -0.108, "PBEsol": -0.061, "RPBE": -0.075}, "r2SCAN": {"without_the_guest": {"neighbours_ang": "3 N at 2.235, 3 N at 2.255", "bader_charge_e": 2.11}, "neighbours_ang": "3 N at 2.187, 3 N at 2.438", "move_off_the_site_ang": 0.16, "bader_charge_e": 1.08, "segregation_on_the_coarser_mesh_eV": -0.069}}, {"height_ang": -5.28, "segregation_energy_eV": {"r2SCAN": -0.03}, "r2SCAN": {"without_the_guest": {"neighbours_ang": "3 N at 2.259, 3 N at 2.279", "bader_charge_e": 2.0}, "neighbours_ang": "3 N at 2.276, 3 N at 2.332", "move_off_the_site_ang": 0.0, "bader_charge_e": 1.1, "segregation_on_the_coarser_mesh_eV": -0.105}}, {"height_ang": -7.87, "role": "the reference", "stands_at_eV": 0.0, "r2SCAN": {"without_the_guest": {"neighbours_ang": "3 N at 2.257, 3 N at 2.265", "bader_charge_e": 2.03}, "neighbours_ang": "3 N at 2.283, 3 N at 2.318", "move_off_the_site_ang": 0.04, "bader_charge_e": 1.1}}], "change_in_the_fault's_energy_for_each_percent_of_those_sites_mJ_per_m2": {"about": "It's an estimate for dilute guests spread at random, with no segregation. One part sums the energies on the 3 atomic planes of Hf nearest the fault, and is uncertain by about 1.6, from the reference alone. The other is from the fault's own stress, as each per cent changes the lattice by +0.033%, taken as alike along all axes.", "r2SCAN": -4.7, "its_parts": {"from_the_sites": -6.7, "from_the_lattice": 2.0}}, "relaxation_volume_at_the_reference_from_the_cell's_pressure_r2SCAN_ang3": 2.3, "clean_fault_r2SCAN": {"energy_mJ_per_m2": -98.4, "expansion_along_the_normal_ang": 0.09, "volume_for_each_site_ang3": 11.64}, "perfect_crystal_r2SCAN": {"space_group": "Fm-3m (225)", "unstrained_cell_to_which_the_indices_refer": {"a_ang": 4.526, "b_ang": 4.526, "c_ang": 4.526, "alpha": 90.0, "beta": 90.0, "gamma": 90.0}, "bulk_modulus_at_fixed_shape_and_sites_GPa": 282}, "structures_r2SCAN": {"about": "The atoms are those nearest the guest, in Å from it, with z along the fault's normal.", "cell_ang": [[9.6, 0.0, 0.0], [-4.8, 8.314, 0.0], [0.0, 0.0, 36.737]], "at_a_height_of_0.0_ang": ["Ge 0.000 0.000 0.000", "N -1.359 -0.785 -1.448", "N -1.359 -0.785 1.448", "N 0.377 2.193 -1.470", "N 0.377 2.193 1.470", "N 2.088 -0.770 -1.470", "N 2.088 -0.770 1.470", "Hf -1.264 -2.599 0.000", "Hf -2.883 0.205 0.000", "Hf 0.381 -1.623 -2.624", "Hf 0.381 -1.623 2.624", "Hf -1.215 1.141 -2.624", "Hf -1.215 1.141 2.624", "Hf 1.960 -2.527 0.000", "Hf -1.209 2.961 0.000", "Hf 1.926 1.112 -2.587", "Hf 1.926 1.112 2.587", "Hf 1.926 2.993 0.000", "Hf 3.555 0.172 0.000", "N 0.360 -3.485 -1.389", "N 0.360 -3.485 1.389", "N -2.838 2.054 -1.389", "N -2.838 2.054 1.389", "N 0.364 0.210 -3.952", "N 0.364 0.210 3.952"], "at_the_reference": ["Ge 0.000 0.000 0.000", "N -1.629 -0.941 -1.294", "N 0.000 1.881 -1.294", "N 1.629 -0.941 -1.294", "N 1.624 0.937 1.363", "N 0.000 -1.875 1.363", "N -1.624 0.937 1.363", "Hf 1.606 0.927 -2.593", "Hf 0.000 -1.855 -2.593", "Hf -1.606 0.927 -2.593", "Hf 1.604 2.776 0.047", "Hf -1.602 -2.777 0.047", "Hf 3.206 0.001 0.047", "Hf 1.602 -2.777 0.047", "Hf -3.206 0.001 0.047", "Hf -1.604 2.776 0.047", "Hf -1.597 -0.922 2.640", "Hf 0.000 1.844 2.640", "Hf 1.597 -0.922 2.640", "N 0.000 0.000 -3.869", "N 3.194 1.844 -1.269", "N 0.000 -3.688 -1.269", "N -3.194 1.844 -1.269", "N 3.195 -1.845 1.333", "N 0.000 3.690 1.333", "N -3.195 -1.845 1.333", "N 0.000 0.000 3.970"]}, "notes_on_the_results": {"doubts": ["The two farthest sites differ by 0.030 eV, or 19% of the largest energy near the fault, so the reference is that uncertain.", "The main site has the off-centre form that r²SCAN prefers. "]}, "run_times": ["r²SCAN relaxation of the perfect crystal, in the DFT code (2 atoms): 21 s on 8 vCPUs (AMD EPYC).", "a search of a boundary's structures on the learned potential PET-MAD (28 atoms): 53 s on 16 vCPUs (AMD EPYC).", "r²SCAN relaxation of a fault, with single points of it and of the perfect crystal, in the DFT code (28 atoms): 845 s on 16 vCPUs (AMD EPYC).", "a search of a guest's sites and forms on the learned potential PET-MAD (252 atoms): 104 s on 16 vCPUs (AMD EPYC).", "r²SCAN runs of the wide cell without a guest, in the DFT code, 2 runs (252 atoms): 251 to 1,404 s each on 16 vCPUs (AMD EPYC, Intel Xeon).", "r²SCAN relaxation and single point of a guest at one site, in the DFT code, 8 runs (252 atoms): 91 to 160 s each on one H100.", "PBEsol search for the perfect crystal's volume, in the DFT code (2 atoms): 9 s on 8 vCPUs (AMD EPYC).", "PBEsol single points on r²SCAN's structures, in the DFT code, 3 runs (252 atoms): 61 to 79 s each on one H100.", "RPBE search for the perfect crystal's volume, in the DFT code (2 atoms): 13 s on 8 vCPUs (AMD EPYC).", "RPBE single points on r²SCAN's structures, in the DFT code, 3 runs (252 atoms): 61 to 74 s each on one H100."]}